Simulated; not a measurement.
{"property": "local vibrational modes of a defect", "host": "wurtzite AlN", "formula": "AlN", "defect": "B on a site of Al paired with Zr on a site of Al", "symbol": "B_Al–Zr_Al", "charge": "+1", "space_group_of_the_host": "P6_3mc", "series": ["Local modes of B on a site of Al paired with another defect, in wurtzite AlN", "Local modes of B_Al–Zr_Al in wurtzite AlN, by charge", "Local modes of B_Al–Zr_Al(+1) across hosts"], "method": "Every value is calculated by DFT, and not measured, in the plane-wave PAW program VASP 6.6.1, and is in the meta-GGA r²SCAN unless it's under another method's name. The cell has 72 sites, on the lattice of r²SCAN in our DFT code, with one mean-value k-point, a cutoff of 500 eV and the PAW files Al, B_GW, N_GW_new and Zr_sv_GW. Its charge has a uniform background, and its forces no correction for that. Each run began with a rough one in PBEsol, from neutral atoms, whose mismatch in charge can set off a BRMIX warning there. The form and spin that it starts from were the lowest at this charge in HSE06, in a search of many sites, shapes and spins in our DFT code, on an earlier build, in which this charge is stable for some Fermi levels. That leaves out states whose carrier spreads into the host's bands. Such a search misses a lower form in about 4% of cases. r²SCAN relaxed that start, and moved the light atom (B#1) by ±0.02 Å along three axes. The other force constants began as the perfect supercell's in r²SCAN, with guessed springs for new bonds. Those that a local mode needs were then calculated, by further moves along it, until at least 95% of it lay along calculated moves. That analysis is by our own code. To compare methods, the screened hybrid HSE06 and the GGAs PBEsol and RPBE were each set to relax the defect in that cell, and to move it there along the highest of those modes, up to three (only the highest of a degenerate set), allowing for a small change in their shape. All keep that one lattice. Each method's own would change its values. There is no dispersion term, spin–orbit coupling, temperature or zero-point expansion of the lattice.", "lab_check": "For modes of heavier atoms, r²SCAN passed a check against 45 measured lines in semiconductors, with none in an oxide. It found no mode for one. Its harmonic values of the rest were 2.0% off on average and 9% at worst, and its changes between defects in one host were 8% off, with the right sign in 269 of the 270 that were over 3%. HSE06 was about 2% off, and PBEsol and RPBE 3 to 4% too low. Over both H and heavier atoms, 45 isotope shifts were 4.6% off. Most of the measured lines were read in abstracts, reviews and tables, and no mode in a gap of the host's bands was among them.", "known_error": "In 95 defects in oxides, nitrides and other crystals with wide gaps, a cell of about twice this size changed local modes by 0.5% on average and 2.6% at most, but for one that relaxed otherwise. A 2×2×2 k-mesh changed those of about 120 defects by 0.2% on average and 3% at most. Harder PAW files at 950 eV changed 115 defects' modes by 0.5% on average and 7% at most. Moving every atom changed three defects' by at most 0.2%. A mode near a band's edge can count as local in one cell and not in another, and one can be missed if it's weakly localised, above all in a gap, or if it lies mostly on a displaced neighbour. Under 1,000 cm⁻¹ HSE06's values, which come from its forces, are now and then rough. ", "definitions": "A local mode here lies outside the perfect crystal's phonon bands (over 1% above their top, or in a gap and 2.5% clear of them), and has at least 30% of its kinetic energy on the light atoms and their neighbours. The defect's other atoms may have modes of their own, which are given apart, and only where they were calculated and lie over 2% above the bands. The point group is that of the atoms within about 3 Å of the defect, to 0.05 Å. Modes that it makes degenerate are given as one, at their mean, since the cell's shape and its k-points can split them, and can lower the point group too. Wavenumbers are harmonic unless they're called anharmonic, and are for each element's commonest isotope. Whether a mode shows in infrared absorption or Raman scattering isn't calculated. A light atom's force constants and own wavenumbers are with every other atom held, along its three principal axes, and aren't lines of a spectrum. Its quartiles are those of the wavenumbers among which its kinetic energy along that axis is shared once all atoms move. Inside the host's bands these are rough, since they rest mostly on the perfect crystal's force constants, and are no sharp lines. A small v is a vacancy.", "notes": ["In the search r²SCAN preferred a somewhat different structure, so in r²SCAN this one may be metastable.", "PBEsol has no value for a mode that may mix strongly with others in that method, or that it found unstable."], "structure_in_r²SCAN": {"shape": "One B lies on a 4-fold site of Al, with 4 N at 1.64 to 1.71 Å. One Zr lies on a 4-fold site of Al, with 5 N at 2.03 to 2.89 Å. Those two atoms are 3.12 Å apart.", "point_group": "C1", "atoms_Å": {"B#1": "0.000 0.000 0.000", "N#2": "0.013 1.543 -0.544", "N#3": "-0.022 -0.066 1.664", "N#4": "-1.392 -0.705 -0.602", "N#5": "1.358 -0.879 -0.550", "Zr#6": "-1.543 -2.711 -0.117"}, "largest_force_left_eV/Å": 0.01}, "electrons_in_r²SCAN": {"net_spin_μB": 0, "least_gap_within_one_spin_at_the_k_point_eV": 4.66, "energies_of_other_net_spins_above_it_unrelaxed_eV": {"2 μB": 4.67}}, "top_of_the_host's_phonon_bands_in_r²SCAN": "898 cm⁻¹, from the force constants of a perfect cell of 160 sites. Those lack the long-range field of the longest longitudinal optical waves, which may lie higher, or in a gap. Without that field a gap among the optical bands can also close, and a mode in it then isn't listed.", "local_modes": [{"r²SCAN_wavenumber_cm⁻¹": 604, "degeneracy": 1, "lies": "in the gap between the host's phonon bands, from 577 to 623 cm⁻¹", "shares_of_its_kinetic_energy": {"N#2": 0.18, "N#4": 0.13, "N#3": 0.12, "B#1": 0.1, "N#5": 0.05}, "moves_for_a_longest_of_1": {"B#1": "-0.30 -0.71 0.36", "N#2": "-0.87 0.44 0.23", "N#3": "-0.06 -0.56 -0.57", "N#4": "0.32 -0.72 0.35", "N#5": "-0.02 0.41 -0.36", "Zr#6": "0.03 0.10 -0.05"}, "changes_of_bonds_with_those_moves": {"B#1–N#2": 1.12, "B#1–N#3": -0.94, "B#1–N#4": -0.51, "B#1–N#5": -0.12}, "isotopes_in_r²SCAN": [{"change": "¹⁰B in place of ¹¹B at B#1", "wavenumber_cm⁻¹": 606, "shift_cm⁻¹": 2.0}], "by_method_cm⁻¹": {"r²SCAN": 604, "HSE06": 599, "RPBE": 596}, "methods'_range_as_%_of_their_mean": 1.4}, {"r²SCAN_wavenumber_cm⁻¹": 597, "degeneracy": 1, "lies": "in the gap between the host's phonon bands, from 577 to 623 cm⁻¹", "motion": "It's mostly a motion of other atoms, with under a tenth of its kinetic energy on B#1.", "shares_of_its_kinetic_energy": {"N#4": 0.24, "N#5": 0.12, "N#2": 0.09, "N#3": 0.08}, "moves_for_a_longest_of_1": {"B#1": "0.03 0.02 -0.19", "N#2": "0.12 -0.19 -0.55", "N#3": "0.46 0.30 -0.09", "N#4": "-0.37 0.02 0.93", "N#5": "-0.32 -0.23 -0.57"}, "isotopes_in_r²SCAN": [{"change": "¹⁵N in place of ¹⁴N at N#4", "wavenumber_cm⁻¹": 592, "shift_cm⁻¹": -4.4}], "by_method_cm⁻¹": {"r²SCAN": 597, "HSE06": 592, "PBEsol": 583, "RPBE": 589}, "methods'_range_as_%_of_their_mean": 2.3}], "light_atoms_in_r²SCAN": [{"atom": "B#1", "neighbours_Å": {"N#2": 1.636, "N#3": 1.665, "N#4": 1.672, "N#5": 1.709}, "principal_axes": [{"axis": "-0.28 -0.90 0.33", "force_constant_eV/Å²": 17.4, "own_wavenumber_cm⁻¹": 655, "quartiles_cm⁻¹": [530, 610, 760]}, {"axis": "0.17 0.29 0.94", "force_constant_eV/Å²": 15.4, "own_wavenumber_cm⁻¹": 617, "quartiles_cm⁻¹": [520, 550, 710]}, {"axis": "0.95 -0.31 -0.07", "force_constant_eV/Å²": 13.4, "own_wavenumber_cm⁻¹": 576, "quartiles_cm⁻¹": [480, 500, 700]}]}], "bonds_by_method_Å": {"mean from B#1 to N#2, N#3 and N#4": {"r²SCAN": 1.658, "HSE06": 1.651, "PBEsol": 1.646, "RPBE": 1.65}}, "host_crystal": {"primitive_cell_Å": ["3.1071 0.0000 0.0000", "-1.5536 2.6908 0.0000", "0.0000 0.0000 4.9789"], "supercell_matrices": {"72 sites": [[-3, -1, -1], [3, 1, -1], [0, -3, 1]]}}, "run_times": ["r²SCAN relaxation, force constants and local modes, in VASP, in the small cell (72 atoms): 5,710 s on 16 vCPUs (AMD EPYC).", "HSE06 relaxation and displacements, in VASP, in the small cell (72 atoms): 943 s on 16 vCPUs (Intel Xeon).", "PBEsol relaxation and displacements, in VASP, in the small cell (72 atoms): 131 s on 16 vCPUs (Intel Xeon).", "RPBE relaxation and displacements, in VASP, in the small cell (72 atoms): 180 s on 16 vCPUs (Intel Xeon).", "r²SCAN single point at another spin, in VASP, in the small cell (72 atoms): 126 s on 16 vCPUs (AMD EPYC)."]}